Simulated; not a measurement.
{"series": "W at the Σ3 (111)[1-10] symmetric tilt boundary of fcc metals", "what_changes": "the host", "about": "These values are gathered from the members' own records, and the series may have further members that aren't given here. A pair of members is compared in the methods that have both. The methods disagree on it if two put it in opposite orders, each by more than any stated margin, and it's otherwise too close to tell if one is within that margin. Signs are counted likewise. A percentage is null where the mean size is within the margin. Agreement between methods doesn't show that they're right.", "quantities": [{"quantity": "segregation energy, in eV: the guest's lowest form at the boundary less its lowest in the bulk, so negative where it's bound", "methods_and_checks": ["r²SCAN relaxations, from a learned potential's search, with the other methods as single points on those structures, scaled to their own lattices. They're at 0 K, with one guest in a small periodic cell. In our tests on 14 cases in metals, twice the area moved the lowest segregation energy by 0.04 eV on average (6% of the mean size, and at most 0.20 eV), and the change in the work of separation by 0.05 eV on average (5% of the mean size, and at most 0.39 eV). Harder searches on other potentials found a form over 0.05 eV lower, in the bulk or at the boundary, in none of 40 random cases, and on the faces in 1 of 40. This sort missed its lab check, of segregation energies in metals. Differences between guests' enthalpies in one metal were off by 0.43 eV, or 139% of their measured size. The median of three of our higher-energy boundaries stood for a polycrystal. Ours is the lowest site's energy at 0 K, while a measurement is made hot, and averages over many sites."], "members": [{"member": "Cu", "r²SCAN": -0.03, "PBEsol": -0.03, "RPBE": -0.04}, {"member": "Rh", "r²SCAN": -0.06, "PBEsol": -0.07, "RPBE": -0.05}, {"member": "Ir", "r²SCAN": -0.08, "PBEsol": -0.08, "RPBE": -0.07}], "agreement": {"margin": 0.05, "all methods": {"on_each_member's_sign": {"agree": 1, "disagree": 0, "too_close_to_tell": 2}, "on_each_pair's_order": {"agree": 0, "disagree": 0, "too_close_to_tell": 3}}, "PBEsol against r²SCAN": {"on_each_member's_sign": {"agree": 2, "disagree": 0, "too_close_to_tell": 1}, "on_each_pair's_order": {"agree": 0, "disagree": 0, "too_close_to_tell": 3}, "mean_difference": -0.00333, "mean_absolute_difference_as_percent_of_the_mean_size": 5.9, "mean_absolute_difference_in_changes_between_members_as_percent_of_their_mean_size": null}, "RPBE against r²SCAN": {"on_each_member's_sign": {"agree": 1, "disagree": 0, "too_close_to_tell": 2}, "on_each_pair's_order": {"agree": 0, "disagree": 0, "too_close_to_tell": 3}, "mean_difference": 0.00333, "mean_absolute_difference_as_percent_of_the_mean_size": 17.6, "mean_absolute_difference_in_changes_between_members_as_percent_of_their_mean_size": null}}}, {"quantity": "change in the ideal work of separation, in eV for each guest, when the boundary is parted into two free faces, with the guest in its lowest form on or just under either face", "methods_and_checks": ["r²SCAN relaxations, from a learned potential's search, with the other methods as single points on those structures, scaled to their own lattices. They're at 0 K, with one guest in a small periodic cell. In our tests on 14 cases in metals, twice the area moved the lowest segregation energy by 0.04 eV on average (6% of the mean size, and at most 0.20 eV), and the change in the work of separation by 0.05 eV on average (5% of the mean size, and at most 0.39 eV). Harder searches on other potentials found a form over 0.05 eV lower, in the bulk or at the boundary, in none of 40 random cases, and on the faces in 1 of 40. This sort passed its lab check, of the sign of a guest's effect on cohesion in metals. Most of those measurements are loose, and the size of the change is unchecked."], "members": [{"member": "Cu", "r²SCAN": 0.05, "PBEsol": 0.05, "RPBE": 0.06}, {"member": "Rh", "note": "In r²SCAN, on the faces, the cell without the guest is magnetic, which may be an artefact.", "r²SCAN": -0.3, "PBEsol": -0.29, "RPBE": -0.29}, {"member": "Ir", "r²SCAN": -0.28, "PBEsol": -0.24, "RPBE": -0.25}], "agreement": {"margin": 0.05, "all methods": {"on_each_member's_sign": {"agree": 2, "disagree": 0, "too_close_to_tell": 1}, "on_each_pair's_order": {"agree": 2, "disagree": 0, "too_close_to_tell": 1}}, "PBEsol against r²SCAN": {"on_each_member's_sign": {"agree": 2, "disagree": 0, "too_close_to_tell": 1}, "on_each_pair's_order": {"agree": 2, "disagree": 0, "too_close_to_tell": 1}, "mean_difference": 0.0167, "mean_absolute_difference_as_percent_of_the_mean_size": 7.9, "mean_absolute_difference_in_changes_between_members_as_percent_of_their_mean_size": 11.4}, "RPBE against r²SCAN": {"on_each_member's_sign": {"agree": 2, "disagree": 0, "too_close_to_tell": 1}, "on_each_pair's_order": {"agree": 2, "disagree": 0, "too_close_to_tell": 1}, "mean_difference": 0.0167, "mean_absolute_difference_as_percent_of_the_mean_size": 7.9, "mean_absolute_difference_in_changes_between_members_as_percent_of_their_mean_size": 5.7}}}]}